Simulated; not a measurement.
{"property": "how strain changes a point defect's energies", "host": "β-Si3N4", "formula": "Si3N4", "defect": "a vacancy of Si paired with an interstitial H", "symbol": "v_Si–H_i", "method": "Plane-wave PAW DFT, in a supercell of 168 sites with one k-point away from Γ, Gaussian smearing of 0.01 eV and no symmetry, at 0 K and without vibrations, dispersion or spin–orbit coupling. Each charge starts from its own lowest site, structure and spin, which a search of many sites, rebonded shapes and random moves had found in r²SCAN and HSE06, without strain and with an older build. HSE06 relaxed the atoms to 0.005 eV/Å without strain, and to 0.01 at each strain of the series. DD-r²SCAN and r²SCAN each moved the atoms again, without strain. Each method has its own lattice and elastic constants, and its cutoff's middle is 510 eV in HSE06, 570 eV in DD-r²SCAN and 570 eV in r²SCAN. DD-r²SCAN is a dielectric-dependent global hybrid on r²SCAN, whose 24.8% of exact exchange is the inverse of r²SCAN's optical permittivity. Each relaxed cell was searched for lower electronic states. A strained one starts from the unstrained structure and magnetic order, so another form may come lower under strain. Dipoles come from the stress less the perfect supercell's, averaged over the defect's own symmetry. Charged formation energies have Kumagai and Oba's correction, with r²SCAN's static permittivity and its slope in the strain. Their dipoles take the band edge's own slope, in place of the program's estimated offset.", "known_error": "Against measurements, and as a share of their mean size, HSE06 missed the volumes of 12 dopants in Si, Ge, GaAs and diamond by 20% on average, the pressure shifts of 16 levels in Si, Ge, GaAs and InP by 19%, and the traceless dipoles of 6 defects in Si and diamond by 26%, with every clear sign right. Most of those levels' shifts are largely the band's own. No other host was checked, and so no oxide or nitride.", "definitions": "Strain and stress are positive in tension. The conventional cell's a lies along x and its b in the plane of x and y, and tensors are listed as xx, yy, zz, yz, xz and xy. The elastic dipole is minus the formation energy's slope in the strain, with the atoms' chemical potentials fixed. The relaxation volume is that energy's slope in the pressure, where 1 Å³ is 6.24 meV/GPa. It's the crystal's change of volume at a fixed number of sites. An atom's listed neighbours are only its nearest, and may leave out bonds that are over about a tenth longer. So these volumes and the series leave out the new site that a vacancy's atom may take elsewhere, which its formation volume and enthalpy would include. A charged defect's values depend on where its electrons go, and have the Fermi level tied to the valence band's top unless they name the conduction band. Where a strain splits either edge, dipoles and slopes take its mean, while the series takes the highest valence state and the lowest conduction one. Under biaxial strain the crystal is a film on the named plane with a free face, and under uniaxial stress a bar along the named direction with free sides, both by linear elasticity. Slopes are for the printed orientation under each equivalent plane or direction. The series takes at each sign the one that lowers the energy most, as if the defect could turn. The values hold only for the printed form and its copies under the host's symmetry. Any form on an unlike site or along an unlike bond wasn't strained, though it can lie close in energy and have slopes of the other sign.", "notes": ["By the search it can also take the charge -1, 0 and +1, at which it wasn't strained."], "host_crystal": {"space_group": "P6_3/m", "a_b_c_Å": {"HSE06": [7.598, 7.598, 2.903], "DD-r²SCAN": [7.566, 7.566, 2.892], "r²SCAN": [7.605, 7.605, 2.906]}, "volume_per_atom_Å3": {"HSE06": 10.36, "DD-r²SCAN": 10.24, "r²SCAN": 10.4}, "bulk_modulus_GPa": {"HSE06": 257, "DD-r²SCAN": 269, "r²SCAN": 254}, "elastic_constants_in_HSE06_GPa": {"C11": 439, "C12": 199, "C13": 116, "C33": 571, "C44": 109, "C66": 120}, "band_gap_eV": {"HSE06": 5.78, "DD-r²SCAN": 7.01, "r²SCAN": 4.99}, "gap_under_pressure_meV_per_GPa": {"HSE06": 13.8, "DD-r²SCAN": 14.1, "r²SCAN": 14.4}, "dipole_to_add_per_unit_charge_for_the_conduction_band_in_HSE06_eV": [-4.3, -4.3, 21.1, 0.0, 0.0, 0.0]}, "states": [{"charge": -3, "net_spin_μB": 0, "structure_in_HSE06": {"point_group_within_0.1_Å": "m", "in_words": "One H lies between the sites, with 1 N at 1.03 Å. A site of Si, which in the perfect crystal has 4 neighbours at a mean 1.73 Å, is empty, with 4 N at 1.81 to 1.90 Å from its middle.", "nearest_atoms_Å": ["H -0.37 -0.17 0.00", "N -1.32 -0.55 0.00", "N 0.11 1.96 0.00", "N 1.20 -0.46 -1.59", "N 1.20 -0.46 1.59"]}, "Bader_charges_and_volumes_in_HSE06": "H +0.51 e and 1.9 Å³; the perfect host's N -2.39 e and 15.7 Å³; the perfect host's Si +3.19 e and 3.2 Å³", "elastic_dipole_eV": {"HSE06": [7.9, 4.3, 12.9, 0.0, 0.0, -3.0], "DD-r²SCAN": [8.1, 4.6, 13.3, 0.0, 0.0, -3.2], "r²SCAN": [8.0, 4.6, 12.5, 0.0, 0.0, -3.0]}, "relaxation_volume_Å3": {"HSE06": 5.1, "DD-r²SCAN": 5.1, "r²SCAN": 5.2}, "relaxation_volume_with_the_Fermi_level_at_the_conduction_band_Å3": {"HSE06": -1.5, "DD-r²SCAN": -1.7, "r²SCAN": -1.7}, "slopes_of_the_formation_energy": {"meV_per_%_of_biaxial_strain": {"(0 0 1)": {"HSE06": -70, "DD-r²SCAN": -73, "r²SCAN": -77}}, "meV_per_%_of_strain_under_uniaxial_stress": {"[1 0 0], [0 1 0]": {"HSE06": -45, "DD-r²SCAN": -47, "r²SCAN": -46}, "[1 1 0]": {"HSE06": 30, "DD-r²SCAN": 31, "r²SCAN": 26}}}}], "agreement_of_the_methods": "Each of the defect's volumes and slopes has 3 methods. Of the 5 that aren't close to zero, they agree on every sign, and their range is a median 9% of the largest size. With r²SCAN in a supercell of 336 sites with its own shape and k-point, the relaxation volume of the charge -3 is 5.1 Å³ against 5.2, which differs by 1% of the host's volume per atom. Its dipole's components change by up to 0.1 eV and its principal values by 0.2, of at most 12.5.", "series_in_HSE06": {"hydrostatic_pressure": {"volume_change_%": [-1.5, 0.0, 1.5], "pressure_GPa": [3.96, 0.0, -3.74], "band_gap_eV": [5.837, 5.784, 5.731], "charge_-3": {"change_in_formation_energy_meV": [110, 0, -134], "mean_distance_from_H_to_its_1_nearest_N_Å": [1.026, 1.026, 1.026], "mean_distance_from_an_empty_site_of_Si_to_its_neighbours_Å": [1.835, 1.862, 1.89]}}, "biaxial_strain_on_(0 0 1)": {"strain_%": [-2.0, -1.0, 0.0, 1.0, 2.0], "stress_GPa": [-12.24, -6.02, 0.0, 5.8, 11.34], "volume_change_per_unit_strain": 1.59, "band_gap_eV": [5.433, 5.61, 5.784, 5.918, 5.763], "rise_of_the_valence_top_beyond_its_mean_slope_meV": [2, 1, 0, 1, 4], "charge_-3": {"change_in_formation_energy_meV": [36, 44, 0, -96, -249], "mean_distance_from_H_to_its_1_nearest_N_Å": [1.025, 1.026, 1.026, 1.026, 1.026], "mean_distance_from_an_empty_site_of_Si_to_its_neighbours_Å": [1.809, 1.835, 1.862, 1.891, 1.921]}}, "uniaxial_stress_along_[1 0 0]_unless_another_is_named": {"strain_%": [-1.0, 0.0, 1.0], "stress_GPa": [-3.38, 0.0, 3.43], "volume_change_per_unit_strain": 0.46, "band_gap_eV": [5.732, 5.784, 5.831], "charge_-3": {"direction": ["[1 1 0]", null, "[1 0 0]"], "change_in_formation_energy_meV": [-42, 0, -58], "mean_distance_from_H_to_its_1_nearest_N_Å": [1.026, 1.026, 1.026], "mean_distance_from_an_empty_site_of_Si_to_its_neighbours_Å": [1.858, 1.862, 1.873]}}}, "run_times": ["HSE06 relaxation and search for lower states of the perfect supercell, in the DFT code (168 atoms): 25 s on one H200.", "HSE06 relaxation and search for lower states, in the DFT code (168 atoms): 23 s on one H200.", "HSE06 relaxations and searches for lower states under strain of the perfect supercell, in the DFT code, 3 runs (168 atoms): 36 to 72 s each on one H200.", "HSE06 relaxations and searches for lower states under strain of the perfect supercell, in the DFT code (168 atoms): 38 s on one H100.", "HSE06 relaxations and searches for lower states under strain, in the DFT code (168 atoms): 219 s on one H200.", "DD-r²SCAN relaxation and search for lower states of the perfect supercell, in the DFT code (168 atoms): 33 s on one H100.", "DD-r²SCAN relaxation and search for lower states, in the DFT code (168 atoms): 38 s on one H100.", "r²SCAN relaxation and search for lower states of the perfect supercell, in the DFT code (168 atoms): 95 s on 8 vCPUs (AMD EPYC).", "r²SCAN relaxation and search for lower states, in the DFT code (168 atoms): 141 s on 8 vCPUs (AMD EPYC).", "r²SCAN relaxation and search for lower states of the perfect supercell, in the DFT code (336 atoms): 179 s on 16 vCPUs (AMD EPYC).", "r²SCAN relaxation and search for lower states, in the DFT code (336 atoms): 372 s on 16 vCPUs (AMD EPYC)."]}